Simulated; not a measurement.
{"formula": "Zr4BBr6", "space_group": "Pbam", "property": "Bader charges", "method": {"name": "r²SCAN+rVV10, with Bader's analysis of the density", "program": "our DFT code", "known_error": "In our tests on over 100 crystals, our DFT code's and VASP's mean charges of an element differed by 0.01 e in the median, and by about 0.3 e at most, in perchlorates, where our DFT code's match a calculation with all the electrons."}, "notes": ["Sites are numbered by element in the order of the structure's list, and are given only where an element's atoms differ by 0.05 e or more.", "A Bader charge is not an oxidation state: in a salt it's usually smaller, and in an alloy it also counts how the atoms share the space.", "Our own script averages the atoms' charges, and gives any maximum of the density on a bond between two like atoms of a non-metal or metalloid to those atoms.", "Electrons between the atoms, as in an electride, count as an atom's unless the density has a maximum there."], "structure": {"cell": {"a": 12.323, "b": 12.844, "c": 3.646}, "sites": [["Zr", "4g", 0.1168, 0.1377, 0], ["Zr", "4h", 0.0978, 0.9238, 0.5], ["B", "2a", 0, 0, 0], ["Br", "4g", 0.2372, 0.8197, 0], ["Br", "4h", 0.0127, 0.2623, 0.5], ["Br", "4h", 0.2349, 0.5662, 0.5]], "relaxed_in": "r²SCAN+rVV10", "starting_structure": "a guess, made by putting other elements into another crystal's structure, and relaxing or resizing it with learned potentials"}, "values": {"mean_charges_e": {"Zr": 1.62, "B": -2.29, "Br": -0.7}, "charges_of_unlike_sites_e": {"Zr1": 1.6, "Zr2": 1.65}, "mean_basin_volumes_Å3": {"Zr": 14.6, "B": 17.1, "Br": 32.1}}, "ground_state": {"method": "r²SCAN+rVV10", "program": "our DFT code", "energy_above_hull_meV_per_atom": 0, "magnetic_order": "none"}, "notes_on_the_results": {"notes": ["The basins leave out 7% of the cell, where the density is under 0.001 electrons per bohr³."]}, "run_times": {"this_property": ["Our DFT code, r²SCAN+rVV10 single point with Bader charges (22 atoms, 162 k-points): 35 s on 16 vCPUs (Intel Xeon)."]}}